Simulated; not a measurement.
{"reaction": "SiH3N(CH3)2 + O → SiH3N(CH2)(CH3) + OH", "what": "Abstraction in the gas: O takes H from C.", "about": "One reaction of two uncharged molecules in the gas. The first is a precursor for atomic layer or chemical vapour deposition, a fragment of one or the product of its earlier exchanges, and the other a co-reactant, etchant, by-product or radical that it may meet. Such reactions run where doses overlap, and are only analogues of those on a surface. The reaction was listed by rule, so the same pair may react faster in another way, and its molecules may never have been made. Each is taken as a monomer, though some, such as BH3 and many of Al's, dimerise. Formulas show which atoms are joined, and no multiple bonds.", "method": {"program": "PySCF 2.15.1, in Gaussian basis sets with density fitting. Elements beyond Kr have scalar-relativistic core potentials, and lighter ones no relativity.", "search": "The learned potential OrbMol-v2 searched each molecule's shapes, conformers and spins. It sought the path from random guesses with the bonds half made, and by drawing the free molecules together, and followed each saddle down on both sides. Isomers of one complex are taken to interconvert freely.", "structures": "The lowest few forms of each molecule and the lowest path's saddles were relaxed in ωB97X-D3(BJ), in def2-TZVP with def2-SVP on C and H. So were that path's intermediates, and the reactants' complex and the deepest one where the potential binds them by over 34 kJ/mol, in one whole spin. That functional also gave the harmonic vibrations (by finite differences), the dipoles, the Mayer bond orders and the Hirshfeld charges, whose free atoms are spherical, spin-restricted Hartree–Fock ones.", "energies": "Single points on those structures in def2-TZVPD, with no counterpoise correction. ωB97M-V is the main method, and each molecule has the spin that is lowest in it. Open shells are unrestricted, and so is a singlet saddle, pair's complex or molecule with a partly filled d shell, where ωB97X-D3(BJ) finds that lower. Those states were tested for stability only in that functional, from which the others start. The d⁰ molecules of Cr, Ru and Os were tested too, unless a doubt says otherwise, but are taken as open shells only where all four functionals prefer that by 8 kJ/mol or more, since exact exchange favours it. Other singlet molecules are restricted and untested. r²SCAN has no exact exchange, and usually puts barriers too low. Spin–orbit coupling is left out, but for the levels of free O, OH and halogen atoms, which are from separate first-order PBE0 runs in our DFT code.", "CCSD(T)": "On restricted Hartree–Fock orbitals with a frozen core, in def2-TZVPP, plus MP2's change on going to def2-QZVPP. It isn't extrapolated to a complete basis. Transition metals' outer s and p shells, and the d shells of Ga to Br and In to I, are correlated in these valence bases with no counterpoise correction, which overbinds their saddles and complexes (by up to 26 kJ/mol, or 39%, in a few tests in MP2).", "thermal_terms": "Ideal gases at 1 bar, of rigid rotors with unscaled harmonic vibrations, each in one conformer. The entropy of modes under about 100 cm⁻¹ is damped by Grimme's formula. All the methods share these terms.", "rates": "Transition-state theory from the free reactants over each saddle, with Eckart's tunnelling. That is in series with their meeting, as hard spheres 5 Å across, and with the products' parting, by detailed balance with such a meeting (or for a single product, with its falling apart at kT/h). They're forward rates, in the limit of high pressure, with any complex in a steady state. An error of 10 kJ/mol changes one eightfold at 300 °C. The shared entropies' error can be tenfold too, and isn't in the spread."}, "known_errors": ["Against measurements on small molecules, ωB97M-V missed three of our five marks. Its reaction enthalpies are off by 7 kJ/mol on average (8%) in 27 cases with no transition metal, which passed, and by 20 (24%) in 14 with one, which missed. Its 16 rates of abstraction are off threefold on average, which passed. Its 12 other rates are off twentyfold, and their changes between like cases by 106%, which missed. The worst are its only two of transition metals: Ti(NMe2)4 with NH3 is ten million times too slow, for no known reason, and Fe(CO)4 with H2, which changes spin, 20,000 times too fast. Its 20 activation energies are off by 7 kJ/mol (42%), which missed. In that order CCSD(T), which lacks that Ti case, is off by 6%, 16%, elevenfold, eightfold and 21%. Four more cases have no calculated rate. Nearly all the rates are of silanes and germanes, and none is of Mo, W, Ru, Rh or Ir, nor of an exchange between centres, a silylation, an addition to an oxo or a transfer of O.", "In 47 random cases with a rate, most of them small, a separate search from other random starts gave one over ten times higher in 1 (2%), by 300,000 times, and over ten times lower in 2.", "DFT refines only the potential's lowest saddle for a stage, unless that fails. "], "molecules": {"SiH3N(CH3)2": {"spin": "singlet", "reacting_bonds": ["C–H 1.11 Å, order 0.96"], "charges_e": ["C -0.06"], "dipole_D": 1.06, "symmetry_number": 1}, "O": {"spin": "triplet", "dipole_D": 0.0, "symmetry_number": 1}, "SiH3N(CH2)(CH3)": {"spin": "doublet", "dipole_D": 0.97, "symmetry_number": 1}, "OH": {"spin": "doublet", "reacting_bonds": ["O–H 0.98 Å, order 0.99"], "charges_e": ["O -0.17"], "dipole_D": 1.75, "symmetry_number": 1}}, "reaction_enthalpy_at_298_K_kJ_mol": {"ωB97M-V": -48.5, "PW6B95-D3(BJ)": -49.6, "PBE0-D3(BJ)": -53.9, "r²SCAN-D4": -70.1, "CCSD(T)": -41.5, "range": "28.6 kJ/mol, 54% of their mean size", "signs": "agree"}, "of_which_zero_point_kJ_mol": -14.5, "reaction_entropy_at_298_K_J_mol_K": 34.4, "ωB97M-V_reaction_free_energy_at_1_bar_kJ_mol": {"100 °C": -61.4, "200 °C": -65.1, "300 °C": -69.0, "400 °C": -73.0}, "paths": [{"whole_spin": "triplet", "tries": 264, "path": "The lowest found. A lower one may exist.", "stages": [{"saddle_between": "the reactants' complex and the products' complex, by descents in DFT", "imaginary_mode_cm-1": "222i", "enthalpy_over_the_free_reactants_at_298_K_kJ_mol": {"ωB97M-V": -5.6, "PW6B95-D3(BJ)": -21.2, "PBE0-D3(BJ)": -25.3, "r²SCAN-D4": -48.5, "CCSD(T)": 10.1, "range": "58.6 kJ/mol, 265% of their mean size", "signs": "differ"}, "of_which_zero_point_kJ_mol": -5.8, "entropy_at_298_K_J_mol_K": -110.9, "parting": ["C–H 1.17 Å, order 0.80"], "forming": ["O–H 1.53 Å, order 0.21"], "charge_on_the_first_reactants_atoms_e": 0.12, "spin_on_them": 0.33, "structure_Å": "C 0.00 0.00 0.00; H 1.05 0.29 0.18; H -0.30 0.29 -1.02; H -0.62 0.68 0.72; N -0.23 -1.38 0.26; C 0.27 -1.84 1.54; H 0.10 -2.92 1.65; H 1.35 -1.66 1.62; H -0.23 -1.32 2.39; Si -1.56 -2.20 -0.49; H -2.87 -1.95 0.18; H -1.65 -1.72 -1.89; H -1.28 -3.66 -0.43; O -1.45 1.38 1.79"}], "lowest_complexes_found": [{"what": "the products' complex", "enthalpy_over_the_free_reactants_at_298_K_kJ_mol": {"ωB97M-V": -66.4, "PW6B95-D3(BJ)": -68.2, "PBE0-D3(BJ)": -75.0, "r²SCAN-D4": -91.2, "range": "24.8 kJ/mol, 33% of their mean size", "signs": "agree"}, "entropy_at_298_K_J_mol_K": -92.2, "parting": ["C–H 2.03 Å, order 0.16"], "forming": ["O–H 1.00 Å, order 0.92"], "charge_on_the_first_reactants_atoms_e": 0.21, "spin_on_them": 1.0}]}], "rates": {"°C": [100, 200, 300, 400], "log10_rate_constant_cm3_per_molecule_and_s": {"ωB97M-V": [-11.5, -11.5, -11.6, -11.6], "PW6B95-D3(BJ)": [-9.6, -9.9, -10.2, -10.4], "PBE0-D3(BJ)": [-9.3, -9.6, -9.9, -10.1], "r²SCAN-D4": [-9.2, -9.2, -9.1, -9.1], "CCSD(T)": [-13.7, -13.3, -13.0, -12.8], "range": [4.5, 4.1, 3.9, 3.7]}, "ωB97M-V_log10_chance_per_collision": [-2.3, -2.4, -2.4, -2.5], "ωB97M-V_limited_at_300_°C_by": "a saddle", "ωB97M-V_tunnelling_factor_at_the_highest_saddle": [1.0, 1.0, 1.0, 1.0]}, "run_times": ["search over shapes, conformers and spins, with the learned potential OrbMol-v2, 3 runs (2 to 13 atoms): 9 to 25 s each on 4 vCPUs (AMD EPYC, Intel Xeon).", "ωB97X-D3(BJ) relaxations and vibrations, and single points in four functionals, in PySCF, 4 runs (1 to 13 atoms): 5 to 505 s each on 4 vCPUs (AMD EPYC).", "search for a reaction's path, with the learned potential OrbMol-v2, 2 runs (14 atoms): 240 to 489 s each on 16 vCPUs (Intel Xeon).", "ωB97X-D3(BJ) saddle search and vibrations, and single points in four functionals, in PySCF (14 atoms): 1,427 s on 8 vCPUs (AMD EPYC).", "ωB97X-D3(BJ) relaxation of a complex, its vibrations, and single points in four functionals, in PySCF (14 atoms): 561 s on 8 vCPUs (Intel Xeon).", "ωB97X-D3(BJ) relaxation of a complex, in PySCF (14 atoms): 430 s on 8 vCPUs (AMD EPYC).", "CCSD(T) in a triple-zeta basis, and MP2 in that and a quadruple-zeta one, in PySCF (14 atoms): 3,660 s on 16 vCPUs (AMD EPYC).", "CCSD(T) in a triple-zeta basis, and MP2 in that and a quadruple-zeta one, in PySCF, 2 runs (12 to 13 atoms): 349 to 1,474 s each on 8 vCPUs (AMD EPYC).", "CCSD(T) in a triple-zeta basis, and MP2 in that and a quadruple-zeta one, in PySCF, 2 runs (1 to 2 atoms): 5 s each on 4 vCPUs (AMD EPYC)."]}